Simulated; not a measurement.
{"material": "Cmcm YGe₃(001) on P-6m2 InSe(0001)", "family": "metals on semiconductors and insulators", "design": {"substrate": "InSe P-6m2", "film": "YGe3", "fit": 1}, "method": "One abrupt interface between two stoichiometric slabs in vacuum, at 0 K, with the film strained to the substrate. Indices are on the axes of each space group's standard setting. Each crystal was relaxed beforehand in r²SCAN+rVV10 in VASP. The learned potential PET-MAD ranked its faces and endings, and with D3 chose the arrangement, and but for magnetic metals and some other magnets set the film's thinning and inner displacements and each slab's far face, which DFT holds as they are. r²SCAN+rVV10 in our DFT code (PAW, 480 eV, dipole correction) relaxed up to 6 Å on each side of the interface, and the same atoms of each slab alone, for up to three pairs of endings. The values are those of the pair with the highest work of separation less the cost of its two cuts, which is the potential's less what the bare slabs gain in DFT. Band edges are those of the unstrained bulk crystals in HSE06, plus any spin–orbit shift from r²SCAN in VASP, lined up by the atoms' potentials in each slab's middle, and followed to the interface along any field there.", "check_against_measurements": {"summary": "The barriers were compared with published measurements on 249 pairs, whatever face was measured and with a pair's two barriers related by its measured gap, and were 0.45 eV off for electrons and 0.53 for holes (root mean square), with the largest misses on wide gaps. Their differences between two substrates under one metal beat predicting none, though for electrons only narrowly without the gaps of over 5 eV, but those between two metals on one substrate didn't: they were 0.44 eV off against 0.38, though 70% of those measured at 0.2 eV or more had the right sign. The works were compared with those of 62 pairs, mostly from liquid drops on ceramics or glass and then raised by 28% (the median by which the solid metals' calculated surface energies exceed their liquids' measured surface tensions), and were 0.76 J/m² too high on average, most of all on nitrides, SiC and diamond, and their differences were worse than predicting none (1.04 against 0.54 J/m²). The dipole is unchecked. Where two metals' barriers were calculated to differ by 0.65 eV or more, the measured difference was typically a third of that, so a ranking of metals is the calculation's, and may not hold in real contacts. The 25 electron barriers that were calculated at 0.6 eV or less, with 1.5 eV or more for holes, were 0.5 eV too low on average. About a fifth of the library was added after this comparison: most of its magnets, ordered alloys and semimetals, every crystal of over 24 atoms, and those with Pr, Nd or a noble gas. Eleven electron barriers with those metals, seven of them Cr's, were then 0.77 eV off, or 0.43 without Cr on BN, which was 2.2 eV too low. Three more were stopped unfinished.", "properties": {"electron barrier": {"bar": "missed, with an error in a change of substrate of 0.63 eV, against a bar of 0.40 and 1.31 for predicting no change", "least_change_taken_as_resolved": "0.65 eV"}, "hole barrier": {"bar": "missed, with an error in a change of substrate of 0.80 eV, against a bar of 0.40 and 1.71 for predicting no change", "least_change_taken_as_resolved": "0.8 eV"}}, "failed": {"a barrier's change between two metals on one substrate": "an error of 0.44 eV, against a bar of 0.40 and 0.38 for predicting no change", "work of separation": "an error in a change of 1.04 J/m², against a bar of 0.45 and 0.54 for predicting no change"}}, "known_limit": "Against measurements of liquid metals on crystals with a gap, this method's works of separation did worse than predicting no change. They are those of ideal, clean faces, and can be many times the measured ones, above all on diamond, SiC and nitrides.", "warnings": ["Nothing tests how far the two crystals would react in time, or whether this interface could be grown. Other faces, endings or oxygen contents can give very different values."], "caution": "Some of these results are doubtful; see the notes after them.", "substrate": {"formula": "InSe", "space_group": "P-6m2", "lattice_lengths_A": [4.026, 4.026, 16.891], "face": "(0001)", "cells_in_the_ending": 1, "outer_planes_before_relaxing": "Se, In at 1.3 Å", "on_the_relaxed_bare_face": "each element's outermost atom lies at a depth of 0.0 Å for Se and 1.3 Å for In", "hse06_gap_eV": 1.1, "r2scan_rvv10_gap_without_spin_orbit_coupling_eV": 0.79, "spin_orbit_coupling_included": true, "bare_ionisation_energy_eV": 5.66, "bare_electron_affinity_eV": 4.56}, "film": {"formula": "YGe3", "space_group": "Cmcm", "lattice_lengths_A": [3.998, 21.045, 3.886], "face": "(001)", "cells_in_the_ending": 1, "outer_planes_before_relaxing": "YGe₃, YGe₃ at 1.9 Å", "on_the_relaxed_bare_face": "each element's outermost atom lies at a depth of 0.0 Å for Ge and 0.1 Å for Y", "note": "The lattice lengths are the unstrained crystal's, and the bare levels the strained film's.", "bare_work_function_eV": 4.09}, "fit": "1 cell of YGe₃(001) on 3 of InSe(0001), with [100] along [11-20], in 42.1 Å² and 72 atoms; the film is strained by +0.7% and −0.6% in the plane and +0.1% along its normal", "values": {"electron_barrier_eV": -0.23, "hole_barrier_eV": 1.33, "work_of_separation_J_per_m2": 0.45, "shortest_distance_across_A": 3.01, "interface_dipole_eV": -0.24}, "standard_errors": {"electron_barrier_eV": 0.23, "hole_barrier_eV": 0.23, "interface_dipole_eV": 0.23}, "definitions": {"electron_barrier_eV": "The substrate's conduction edge less the Fermi level.", "hole_barrier_eV": "The Fermi level less the substrate's valence edge.", "work_of_separation_J_per_m2": "The energy to part the interface into two relaxed slabs, with the film still strained.", "shortest_distance_across_A": "The shortest distance between an atom of the substrate and one of the film.", "interface_dipole_eV": "How far joining raises the film's levels against the substrate's, from where a common vacuum level puts them.", "standard_errors": "Rough allowances for tied endings, a field in a slab, charge in r²SCAN's bands or a semimetal's gap on the k-mesh. They aren't statistical, and leave out the method's own error."}, "search": ["the learned potential PET-MAD, with D3's dispersion, relaxed 32 placings, and has a work of separation of 0.55 J/m² for this one", "InSe ends, before relaxing and in one cell of its face, in Se, In at 1.3 Å", "YGe₃ ends, before relaxing and in one cell of its face, in YGe₃, YGe₃ at 1.9 Å"], "other_endings": [], "bonding": "shortest distance across 3.01 Å (Y–Se, the film's atom first); contacts within 1.17 times their covalent radii and 0.7 Å of both atoms' shortest: Y–Se 2.4 per nm² at 3.01 Å", "structure": {"cell_A": [[4.026, 0.0, 0.0], [-2.013, 10.46, 0.0], [0.0, 0.0, 57.6]], "symbols": "Se In In Se Se In In Se Se In In Se Se In In Se Se In In Se Se In In Se Se In In Se Se In In Se Se In In Se Se In In Se Se In In Se Se In In Se Y Ge Ge Ge Y Ge Ge Ge Y Ge Ge Ge Y Ge Ge Ge Y Ge Ge Ge Y Ge Ge Ge", "substrate_atoms": 48, "positions_from_the_learned_potential_A": [[0.0, 0.01, 6.97], [0.0, 2.33, 8.24], [0.0, 2.32, 11.03], [0.0, 0.0, 12.3], [2.01, 1.16, 15.42], [0.0, 0.0, 16.69], [0.0, 0.0, 19.48], [2.01, 1.16, 20.74], [0.0, 0.0, 23.86], [0.0, 2.32, 25.13], [0.0, 2.32, 27.92], [0.0, 0.0, 29.19], [2.01, 1.16, 32.31], [-0.0, 0.0, 33.59], [0.0, 0.05, 36.42], [2.01, 1.17, 37.74], [2.02, 3.49, 6.97], [2.02, 5.82, 8.24], [2.01, 5.81, 11.03], [2.01, 3.49, 12.3], [0.0, 4.65, 15.42], [2.01, 3.49, 16.69], [2.01, 3.49, 19.48], [0.0, 4.65, 20.74], [2.01, 3.49, 23.86], [2.01, 5.81, 25.13], [2.01, 5.81, 27.92], [2.01, 3.49, 29.19], [0.0, 4.65, 32.31], [2.01, 3.48, 33.56], [2.0, 3.43, 36.34], [-0.01, 4.61, 37.63], [0.0, 6.98, 6.97], [0.0, 9.3, 8.24], [0.0, 9.3, 11.03], [0.0, 6.97, 12.3], [2.01, 8.14, 15.42], [0.0, 6.97, 16.69], [0.0, 6.97, 19.48], [2.01, 8.14, 20.74], [0.0, 6.97, 23.86], [0.0, 9.3, 25.13], [0.0, 9.3, 27.92], [0.0, 6.97, 29.19], [2.01, 8.14, 32.31], [-0.0, 6.98, 33.55], [0.01, 6.89, 36.33], [2.03, 8.08, 37.63], [0.12, 0.51, 50.46], [0.12, 8.78, 50.63], [2.14, 2.69, 50.35], [2.13, 5.09, 50.19], [2.13, 7.59, 48.62], [0.12, 10.04, 48.51], [0.11, 5.36, 48.46], [0.13, 2.89, 48.63], [0.12, 0.61, 46.56], [0.12, 8.54, 46.54], [2.13, 2.84, 46.39], [2.14, 5.3, 46.49], [2.12, 7.6, 44.59], [0.11, 10.13, 44.6], [0.1, 5.37, 44.64], [0.14, 2.89, 44.63], [0.1, 0.6, 42.52], [0.11, 8.6, 42.63], [2.1, 2.82, 42.51], [2.19, 5.3, 42.55], [2.13, 7.73, 40.56], [0.11, 9.93, 40.53], [0.16, 5.53, 40.87], [0.1, 3.08, 40.85]], "relaxed_positions_A": [[0.0, 0.01, 6.97], [0.0, 2.33, 8.24], [0.0, 2.32, 11.03], [0.0, 0.0, 12.3], [2.01, 1.16, 15.42], [0.0, 0.0, 16.69], [0.0, 0.0, 19.48], [2.01, 1.16, 20.74], [0.0, 0.0, 23.86], [0.0, 2.32, 25.13], [0.0, 2.32, 27.92], [0.0, 0.0, 29.19], [2.01, 1.16, 32.31], [0.0, 0.0, 33.6], [0.01, 0.06, 36.42], [2.02, 1.18, 37.73], [2.02, 3.49, 6.97], [2.02, 5.82, 8.24], [2.01, 5.81, 11.03], [2.01, 3.49, 12.3], [0.0, 4.65, 15.42], [2.01, 3.49, 16.69], [2.01, 3.49, 19.48], [0.0, 4.65, 20.74], [2.01, 3.49, 23.86], [2.01, 5.81, 25.13], [2.01, 5.81, 27.92], [2.01, 3.49, 29.19], [0.0, 4.65, 32.31], [2.01, 3.48, 33.56], [2.01, 3.44, 36.34], [-0.0, 4.61, 37.6], [0.0, 6.98, 6.97], [0.0, 9.3, 8.24], [0.0, 9.3, 11.03], [0.0, 6.97, 12.3], [2.01, 8.14, 15.42], [0.0, 6.97, 16.69], [0.0, 6.97, 19.48], [2.01, 8.14, 20.74], [0.0, 6.97, 23.86], [0.0, 9.3, 25.13], [0.0, 9.3, 27.92], [0.0, 6.97, 29.19], [2.01, 8.14, 32.31], [0.0, 6.98, 33.55], [0.01, 6.91, 36.33], [2.03, 8.1, 37.61], [0.11, 0.54, 50.49], [0.11, 8.81, 50.66], [2.13, 2.72, 50.38], [2.12, 5.12, 50.21], [2.12, 7.62, 48.64], [0.11, 10.07, 48.53], [0.11, 5.39, 48.48], [0.12, 2.92, 48.65], [0.11, 0.64, 46.58], [0.11, 8.57, 46.56], [2.12, 2.86, 46.41], [2.13, 5.33, 46.52], [2.12, 7.61, 44.63], [0.11, 10.16, 44.61], [0.11, 5.36, 44.67], [0.11, 2.92, 44.65], [0.11, 0.64, 42.57], [0.11, 8.58, 42.67], [2.12, 2.82, 42.46], [2.15, 5.3, 42.57], [2.12, 7.76, 40.59], [0.11, 9.94, 40.61], [0.13, 5.56, 40.92], [0.1, 3.1, 40.8]], "largest_force_eV_per_A": 0.013}, "notes_on_the_results": {"warnings": ["The Fermi level has reached r²SCAN's own conduction band, whose carriers hold it back, so the barriers are less sure. The edges are read just behind the relaxed atoms.", "A negative barrier's size isn't reliable, since the edges were corrected after the charge had settled, and the k-mesh misses the band's extremum. It means that there is little or no barrier, and that the other is about the gap."]}, "run_times": ["structure search with the learned potential PET-MAD and D3 (72 atoms): 99 s on 16 vCPUs (Intel Xeon).", "r²SCAN+rVV10 potentials and edges of a bulk crystal in our DFT code (8 atoms): 7 s on 16 vCPUs (AMD EPYC).", "HSE06 band edges of a bulk crystal in our DFT code (8 atoms): 10 s on 16 vCPUs (AMD EPYC).", "r²SCAN+rVV10 relaxation of a slab in our DFT code, 3 runs (24 to 72 atoms): 41 to 207 s each on 16 vCPUs (AMD EPYC).", "r²SCAN+rVV10 single point of a slab in our DFT code, 3 runs (24 to 72 atoms): 33 to 171 s each on 16 vCPUs (AMD EPYC)."]}